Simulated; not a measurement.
{"formula": "LaPt3Ge", "space_group": "Cmcm", "property": "orbital make-up of the electronic states", "method": {"name": "r²SCAN, with Löwdin's projections of the states", "program": "our DFT code", "known_error": "In our tests on 61 crystals, our DFT code and VASP agreed within 0.05 eV on a centre and 1 point on a share nine times in ten, but another choice of orbitals often changes a share by 10 to 60% of itself, and typically moves a centre by 0.1 eV, or by 0.3 for an early metal's d and 0.7 for a metal's p."}, "notes": ["Our DFT code projects the states on free atoms' orbitals, made orthogonal by Löwdin's method, and our own script averages over energy, so counts and shares are approximate.", "A shell's centre is the mean energy of the middle 80% of its filled states, over all its element's atoms, and its marks are the means around their 10% and 90% points. Its count includes its share of the bonds, so a formally empty shell has one too.", "Energies are from the Fermi level, and states are counted down to −12 eV, or −17 for La 5d, Ge 4s and Ge 4p. A shell may have gaps between its marks, so its centre is a mean and needn't be a level. Weight in a distant band can pull a mark far out, and the centre too.", "Densities of states are of both spins, and are converged to about 5%, except beside narrow peaks and in dips. Those at the Fermi level are averaged over about 0.1 eV, so beside a steep edge they take in its tail.", "The rest of the states lies in shells that aren't named, such as most elements' outer s, or in no orbital, as between the atoms. Most metals' empty p shells aren't projected on, so their neighbours' counts and shares take in part of that weight.", "The d shell of La is wide enough to take in part of the neighbours' states, so its weight in the filled states and at the Fermi level can be too high.", "The f shell of La is empty in the free atom, so its count is mixed in from other states, and its weight in the filled states and at the Fermi level depends much on the projection.", "These states are calculated without spin–orbit coupling, which would split Pt 5d."], "values": {"filled_shells": {"La 5d": {"electrons_per_atom": 2.0, "centre_eV": -3.47, "lower_mark_eV": -7.0, "upper_mark_eV": -0.8}, "La 4f": {"electrons_per_atom": 0.2, "centre_eV": -2.52, "lower_mark_eV": -5.2, "upper_mark_eV": -0.6}, "Pt 5d": {"electrons_per_atom": 9.0, "centre_eV": -3.66, "lower_mark_eV": -5.6, "upper_mark_eV": -1.8}, "Ge 4s": {"electrons_per_atom": 1.4, "centre_eV": -9.84, "lower_mark_eV": -11.1, "upper_mark_eV": -3.7}, "Ge 4p": {"electrons_per_atom": 2.7, "centre_eV": -4.39, "lower_mark_eV": -6.7, "upper_mark_eV": -1.1}}, "states_at_the_fermi_level_per_eV_per_atom": 0.45, "mean_states_per_eV_per_atom_in_ranges_from_the_fermi_level": {"−1.5 to 0 eV": 0.4, "−0.3 to 0 eV": 0.36, "0 to 0.3 eV": 0.53, "0 to 1.5 eV": 0.58}, "shares_at_the_fermi_level_percent": {"Pt 5d": 35, "La 5d": 23, "Ge 4p": 18, "La 4f": 3, "Ge 4s": 3, "the rest": 18}, "states_at_the_fermi_level_per_eV_per_atom_of_its_element": {"La 5d": 0.53, "La 4f": 0.07, "Pt 5d": 0.27, "Ge 4s": 0.066, "Ge 4p": 0.4}}, "structure": {"cell": {"a": 6.389, "b": 10.587, "c": 5.726}, "sites": [["La", "4c", 0, 0.2411, 0.25], ["Pt", "4c", 0, 0.6863, 0.25], ["Pt", "8e", 0.2851, 0, 0], ["Ge", "4c", 0, 0.9128, 0.25]], "relaxed_in": "r²SCAN", "starting_structure": "a guess, made by putting other elements into another crystal's structure, and relaxing or resizing it with learned potentials"}, "ground_state": {"method": "r²SCAN", "program": "our DFT code", "energy_above_hull_meV_per_atom": 0, "magnetic_order": "none"}, "notes_on_the_results": {"notes": ["Within 1.5 eV of the Fermi level the density of states, per eV and atom and averaged over about 0.1 eV, is highest (0.90) at the lower end of that range. Within 1.5 eV of the Fermi level it is lowest (0.24) at −0.70 eV."]}, "run_times": {"this_property": ["Our DFT code, r²SCAN single point with density of states (10 atoms, 294 k-points, 12×12×12 k-mesh for the density of states): 29 s on 16 vCPUs (AMD EPYC)."]}}